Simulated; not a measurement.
{"material": "R-3c Ti₂O₃(01-12) on P4/nmm WO₃(001)", "family": "metals on semiconductors and insulators", "design": {"substrate": "WO3", "film": "Ti2O3", "fit": 1}, "method": "One abrupt interface between two stoichiometric slabs in vacuum, at 0 K, with the film strained to the substrate. Indices are on the axes of each space group's standard setting. Each crystal was relaxed beforehand in r²SCAN+rVV10 in VASP. The learned potential PET-MAD ranked its faces and endings, and with D3 chose the arrangement, and but for magnetic metals and some other magnets set the film's thinning and inner displacements and each slab's far face, which DFT holds as they are. r²SCAN+rVV10 in our DFT code (PAW, 480 eV, dipole correction) relaxed up to 6 Å on each side of the interface, and the same atoms of each slab alone, for up to three pairs of endings. The values are those of the pair with the highest work of separation less the cost of its two cuts, which is the potential's less what the bare slabs gain in DFT. Band edges are those of the unstrained bulk crystals in HSE06, plus any spin–orbit shift from r²SCAN in VASP, lined up by the atoms' potentials in each slab's middle, and followed to the interface along any field there.", "check_against_measurements": {"summary": "The barriers were compared with published measurements on 249 pairs, whatever face was measured and with a pair's two barriers related by its measured gap, and were 0.45 eV off for electrons and 0.53 for holes (root mean square), with the largest misses on wide gaps. Their differences between two substrates under one metal beat predicting none, though for electrons only narrowly without the gaps of over 5 eV, but those between two metals on one substrate didn't: they were 0.44 eV off against 0.38, though 70% of those measured at 0.2 eV or more had the right sign. The works were compared with those of 62 pairs, mostly from liquid drops on ceramics or glass and then raised by 28% (the median by which the solid metals' calculated surface energies exceed their liquids' measured surface tensions), and were 0.76 J/m² too high on average, most of all on nitrides, SiC and diamond, and their differences were worse than predicting none (1.04 against 0.54 J/m²). The dipole is unchecked. Where two metals' barriers were calculated to differ by 0.65 eV or more, the measured difference was typically a third of that, so a ranking of metals is the calculation's, and may not hold in real contacts. The 25 electron barriers that were calculated at 0.6 eV or less, with 1.5 eV or more for holes, were 0.5 eV too low on average. About a fifth of the library was added after this comparison: most of its magnets, ordered alloys and semimetals, every crystal of over 24 atoms, and those with Pr, Nd or a noble gas. Eleven electron barriers with those metals, seven of them Cr's, were then 0.77 eV off, or 0.43 without Cr on BN, which was 2.2 eV too low. Three more were stopped unfinished.", "properties": {"electron barrier": {"bar": "missed, with an error in a change of substrate of 0.63 eV, against a bar of 0.40 and 1.31 for predicting no change", "least_change_taken_as_resolved": "0.65 eV"}, "hole barrier": {"bar": "missed, with an error in a change of substrate of 0.80 eV, against a bar of 0.40 and 1.71 for predicting no change", "least_change_taken_as_resolved": "0.8 eV"}}, "failed": {"a barrier's change between two metals on one substrate": "an error of 0.44 eV, against a bar of 0.40 and 0.38 for predicting no change", "work of separation": "an error in a change of 1.04 J/m², against a bar of 0.45 and 0.54 for predicting no change"}}, "known_limit": "Against measurements of liquid metals on crystals with a gap, this method's works of separation did worse than predicting no change. They are those of ideal, clean faces, and can be many times the measured ones, above all on diamond, SiC and nitrides.", "warnings": ["Nothing tests how far the two crystals would react in time, or whether this interface could be grown. Other faces, endings or oxygen contents can give very different values."], "caution": "Some of these results are doubtful; see the notes after them.", "substrate": {"formula": "WO3", "space_group": "P4/nmm", "lattice_lengths_A": [5.302, 5.302, 3.92], "face": "(001)", "cells_in_the_ending": 1, "outer_planes_before_relaxing": "O, WO₄ at 2.0 Å, W at 2.3 Å (the cut goes through a plane of O₂, and leaves it partly filled, with O)", "on_the_relaxed_bare_face": "each element's outermost atom lies at a depth of 0.0 Å for O and 1.7 Å for W", "hse06_gap_eV": 1.66, "r2scan_rvv10_gap_without_spin_orbit_coupling_eV": 0.94, "spin_orbit_coupling_included": true, "bare_ionisation_energy_eV": 8.54, "bare_electron_affinity_eV": 6.88}, "film": {"formula": "Ti2O3", "space_group": "R-3c", "lattice_lengths_A": [5.09, 5.09, 13.769], "face": "(01-12)", "cells_in_the_ending": 1, "outer_planes_before_relaxing": "O₂, Ti₂ at 0.5 Å, O₂ at 1.2 Å, Ti₂ at 1.9 Å", "on_the_relaxed_bare_face": "each element's outermost atom lies at a depth of 0.0 Å for O and 0.5 Å for Ti", "note": "The lattice lengths are the unstrained crystal's, and the bare levels the strained film's.", "bare_work_function_eV": 2.9}, "fit": "1 cell of Ti₂O₃(01-12) on 1 of WO₃(001), with [01-1-1] along [100], in 28.1 Å² and 88 atoms; the film is strained by +4.2% and −2.7% in the plane and −0.2% along its normal", "values": {"electron_barrier_eV": -0.99, "hole_barrier_eV": 2.65, "work_of_separation_J_per_m2": 1.67, "shortest_distance_across_A": 1.94, "interface_dipole_eV": -2.99}, "standard_errors": {"electron_barrier_eV": 0.99, "hole_barrier_eV": 0.99, "interface_dipole_eV": 0.99}, "definitions": {"electron_barrier_eV": "The substrate's conduction edge less the Fermi level.", "hole_barrier_eV": "The Fermi level less the substrate's valence edge.", "work_of_separation_J_per_m2": "The energy to part the interface into two relaxed slabs, with the film still strained.", "shortest_distance_across_A": "The shortest distance between an atom of the substrate and one of the film.", "interface_dipole_eV": "How far joining raises the film's levels against the substrate's, from where a common vacuum level puts them.", "standard_errors": "Rough allowances for tied endings, a field in a slab, charge in r²SCAN's bands or a semimetal's gap on the k-mesh. They aren't statistical, and leave out the method's own error."}, "search": ["the learned potential PET-MAD, with D3's dispersion, relaxed 32 placings, and has a work of separation of 2.02 J/m² for this one", "WO₃ ends, before relaxing and in one cell of its face, in O, WO₄ at 2.0 Å, W at 2.3 Å (the cut goes through a plane of O₂, and leaves it partly filled, with O)", "Ti₂O₃ ends, before relaxing and in one cell of its face, in O₂, Ti₂ at 0.5 Å, O₂ at 1.2 Å, Ti₂ at 1.9 Å"], "other_endings": [], "bonding": "shortest distance across 1.94 Å (Ti–O, the film's atom first); contacts within 1.17 times their covalent radii and 0.7 Å of both atoms' shortest: Ti–O 14.2 per nm² at 1.94–2.43 Å", "structure": {"cell_A": [[5.302, 0.0, 0.0], [0.0, 5.302, 0.0], [0.0, 0.0, 51.2]], "symbols": "O W O O O O W O O W O O O O W O O W O O O O W O O W O O O O W O O W O O O O W O O W O O O O W O O O Ti Ti O O Ti Ti O O O O Ti Ti O O Ti Ti O O O O Ti Ti O O Ti Ti O O O O Ti Ti O O Ti Ti O O", "substrate_atoms": 48, "positions_from_the_learned_potential_A": [[5.3, 2.65, 6.87], [0.01, 2.65, 8.56], [3.95, 1.3, 8.84], [1.35, 1.3, 8.83], [1.35, 4.01, 8.82], [3.94, 4.0, 8.82], [2.66, 0.0, 9.25], [5.3, 2.66, 10.88], [2.65, 5.3, 10.97], [0.0, 2.65, 12.64], [3.98, 1.33, 12.89], [1.33, 1.33, 12.89], [1.33, 3.98, 12.89], [3.98, 3.98, 12.89], [2.65, 0.0, 13.15], [0.0, 2.65, 14.8], [2.65, 0.0, 14.9], [0.0, 2.65, 16.56], [3.98, 1.33, 16.81], [1.33, 1.33, 16.81], [1.33, 3.98, 16.81], [3.98, 3.98, 16.81], [2.65, 0.0, 17.07], [0.0, 2.65, 18.72], [2.65, 0.0, 18.82], [0.0, 2.65, 20.48], [3.98, 1.33, 20.73], [1.33, 1.33, 20.73], [1.33, 3.98, 20.73], [3.98, 3.98, 20.73], [2.65, 0.0, 20.99], [0.0, 2.65, 22.64], [2.65, 0.0, 22.74], [0.0, 2.65, 24.4], [3.98, 1.33, 24.65], [1.33, 1.33, 24.65], [1.33, 3.98, 24.65], [3.98, 3.98, 24.65], [2.66, 0.0, 24.71], [5.22, 2.58, 26.7], [2.7, 0.05, 26.66], [0.03, 2.65, 28.41], [3.95, 1.35, 28.68], [1.24, 1.3, 29.04], [1.38, 3.92, 28.41], [4.06, 3.97, 29.08], [2.66, 0.02, 28.49], [2.48, 5.1, 30.41], [2.8, 0.33, 44.33], [0.15, 4.76, 44.32], [1.85, 4.04, 43.8], [4.5, 1.05, 43.8], [0.74, 2.26, 43.37], [3.39, 2.82, 43.36], [2.31, 1.22, 42.57], [4.96, 3.86, 42.57], [1.47, 4.72, 42.02], [4.12, 0.37, 42.02], [4.87, 3.03, 40.71], [2.22, 2.05, 40.71], [4.05, 1.24, 40.2], [1.4, 3.84, 40.2], [2.97, 4.9, 39.53], [0.32, 0.19, 39.53], [4.54, 3.84, 38.83], [1.9, 1.22, 38.83], [3.73, 2.04, 38.36], [1.08, 3.03, 38.36], [1.87, 0.39, 37.0], [4.52, 4.7, 37.0], [1.05, 3.89, 36.53], [3.71, 1.21, 36.53], [5.28, 2.25, 35.85], [2.61, 2.84, 35.82], [1.51, 1.17, 35.14], [4.17, 3.88, 35.12], [0.67, 4.69, 34.67], [3.42, 0.45, 34.72], [4.24, 3.05, 33.34], [1.52, 1.96, 33.29], [3.43, 1.2, 32.83], [0.77, 3.74, 32.79], [2.31, 4.82, 32.61], [4.93, 0.12, 32.01], [3.75, 3.88, 31.21], [1.35, 1.11, 31.33], [2.91, 2.27, 31.2], [0.25, 2.93, 31.08]], "relaxed_positions_A": [[5.3, 2.65, 6.87], [0.01, 2.65, 8.56], [3.95, 1.3, 8.84], [1.35, 1.3, 8.83], [1.35, 4.01, 8.82], [3.94, 4.0, 8.82], [2.66, 0.0, 9.25], [5.3, 2.66, 10.88], [2.65, 5.3, 10.97], [0.0, 2.65, 12.64], [3.98, 1.33, 12.89], [1.33, 1.33, 12.89], [1.33, 3.98, 12.89], [3.98, 3.98, 12.89], [2.65, 0.0, 13.15], [0.0, 2.65, 14.8], [2.65, 0.0, 14.9], [0.0, 2.65, 16.56], [3.98, 1.33, 16.81], [1.33, 1.33, 16.81], [1.33, 3.98, 16.81], [3.98, 3.98, 16.81], [2.65, 0.0, 17.07], [0.0, 2.65, 18.72], [2.65, 0.0, 18.82], [0.0, 2.65, 20.48], [3.98, 1.33, 20.73], [1.33, 1.33, 20.73], [1.33, 3.98, 20.73], [3.98, 3.98, 20.73], [2.65, 0.0, 20.99], [0.0, 2.65, 22.64], [2.65, 0.0, 22.74], [0.0, 2.65, 24.4], [3.98, 1.33, 24.65], [1.33, 1.33, 24.65], [1.33, 3.98, 24.65], [3.98, 3.98, 24.65], [2.66, 0.0, 24.73], [5.21, 2.61, 26.64], [2.71, 0.04, 26.67], [0.03, 2.66, 28.36], [3.96, 1.37, 28.63], [1.26, 1.32, 28.95], [1.37, 3.94, 28.38], [4.07, 3.98, 29.08], [2.66, 0.03, 28.5], [2.46, 5.12, 30.42], [2.74, 0.27, 44.33], [0.09, 4.7, 44.33], [1.79, 3.98, 43.8], [4.44, 0.99, 43.8], [0.68, 2.21, 43.37], [3.33, 2.77, 43.36], [2.25, 1.17, 42.58], [4.9, 3.81, 42.57], [1.41, 4.66, 42.02], [4.07, 0.31, 42.02], [4.81, 2.97, 40.71], [2.16, 2.0, 40.71], [3.99, 1.19, 40.2], [1.34, 3.78, 40.2], [2.91, 4.84, 39.54], [0.26, 0.13, 39.53], [4.49, 3.79, 38.83], [1.84, 1.17, 38.83], [3.67, 1.99, 38.36], [1.02, 2.98, 38.36], [1.81, 0.33, 37.0], [4.46, 4.64, 37.0], [0.99, 3.83, 36.53], [3.65, 1.16, 36.53], [5.23, 2.18, 35.87], [2.56, 2.8, 35.82], [1.46, 1.13, 35.15], [4.12, 3.83, 35.13], [0.62, 4.65, 34.66], [3.35, 0.39, 34.72], [4.23, 2.98, 33.37], [1.5, 1.9, 33.29], [3.4, 1.14, 32.83], [0.76, 3.68, 32.82], [2.31, 4.71, 32.62], [4.9, 0.07, 32.01], [3.72, 3.86, 31.19], [1.31, 1.1, 31.37], [2.87, 2.28, 31.19], [0.23, 2.91, 31.11]], "largest_force_eV_per_A": 0.062}, "notes_on_the_results": {"warnings": ["Alone, the slab of WO₃ carries a field, by which its bare levels were moved 0.13 eV.", "WO₃'s bare levels, and so the dipole, are those of its partly filled plane, and may be far from a real surface's. So may the line-up, where the crystals hardly bond.", "The Fermi level has reached r²SCAN's own conduction band, whose carriers hold it back, so the barriers are less sure. The edges are read just behind the relaxed atoms.", "A negative barrier's size isn't reliable, since the edges were corrected after the charge had settled, and the k-mesh misses the band's extremum. It means that there is little or no barrier, and that the other is about the gap."]}, "run_times": ["structure search with the learned potential PET-MAD and D3 (88 atoms): 260 s on 16 vCPUs (AMD EPYC).", "r²SCAN+rVV10 potentials and edges of a bulk crystal in our DFT code (8 atoms): 8 s on 16 vCPUs (Intel Xeon).", "HSE06 band edges of a bulk crystal in our DFT code (8 atoms): 5 s on 16 vCPUs (AMD EPYC).", "r²SCAN+rVV10 relaxation of a slab in our DFT code, 3 runs (40 to 88 atoms): 41 to 772 s each on 16 vCPUs (AMD EPYC, Intel Xeon).", "r²SCAN+rVV10 single point of a slab in our DFT code, 3 runs (40 to 88 atoms): 27 to 115 s each on 16 vCPUs (AMD EPYC, Intel Xeon)."]}